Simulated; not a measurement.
{"formula": "Fr2Cr3Se6", "space_group": "C2/m", "property": "relaxed structure and formation energy", "method": {"name": "r²SCAN+rVV10", "program": "dft", "known_error": "On compounds with a large volume per atom in our tests, it missed measured formation enthalpies by 0.06 eV per atom and volumes by 1.7% on average."}, "notes": ["DFT took every step of the relaxation. No distortion of lower symmetry was looked for, except any that an order of spins or orbitals brings, so the crystal may be unstable against one.", "The values with spin–orbit coupling rest on a further run, with no atom moved and the spins started along c. All the others leave it out.", "The hull is built from a list of measured and predicted phases of these elements, in the same method. Most of those were relaxed by a learned potential and then loosely by DFT, which in a few left the potential's cell as it was.", "The states at the Fermi level are averaged over about 0.1 eV.", "A label such as Cr1 counts that element's sites, in the structure's order.", "Our list of phases has no other structure of this formula, so none was compared.", "Nearly all the compounds of Fr from which the hull is built are copies of like elements' compounds, so a missing competing phase is likelier than usual.", "Francium has no stable isotope, so this crystal is radioactive.", "Without a U, r²SCAN+rVV10 can turn an insulating sulfide or selenide with moments into a metal, as r²SCAN did GaV₄S₈ in our tests, though most such metals had no gap in HSE06 either.", "r²SCAN+rVV10 can give a metal moments that are too large, or that the real one lacks, and can choose the wrong order."], "caution": "Some of these results are doubtful; see the notes after them.", "values": {"formation_energy_eV_per_atom": -0.978, "energy_above_hull_meV_per_atom": 26, "band_gap_eV": 0.0, "states_at_fermi_level_per_eV_per_atom": 0.32, "unenhanced_sommerfeld_coefficient_mJ_per_K2_per_mol_of_atoms": 0.76, "density_g_per_cm3": 5.9, "volume_Å3_per_atom": 27.54, "magnetic_order": "ferromagnetic", "kind_of_order_is_decided_in_this_method": false, "net_moment_μB_per_formula_unit": 8.15, "formation_energy_with_spin_orbit_eV_per_atom": -0.98, "band_gap_with_spin_orbit_eV": 0.0, "states_at_fermi_level_with_spin_orbit_per_eV_per_atom": 0.32, "dimensions_of_bonding": 3, "is_polar": false, "nearest_neighbours_Å": {"Cr–Se": 2.54, "Fr–Se": 3.58}, "neighbours": {"Fr": "6 Se at 3.58 Å", "Cr1": "6 Se (4 at 2.54 and 2 at 2.57 Å) [CrSe₆ octahedron, angles 86 to 94°]", "Cr2": "6 Se (2 at 2.54, 2 at 2.55 and 2 at 2.56 Å) [CrSe₆ octahedron, angles 86 to 94°]", "Se1": "3 Cr (2 at 2.55 and 1 at 2.57 Å) and 2 Fr at 3.58 Å", "Se2": "3 Cr (2 at 2.54 and 1 at 2.56 Å) and 2 Fr at 3.58 Å"}, "shortest_distances_of_other_pairs_Å": {"Cr–Cr": 3.69, "Fr–Fr": 3.7}, "lowest_mixture_of_other_formulas": [{"formula": "FrCr5Se8", "space_group": "C2/m", "share_of_atoms": 0.727, "formation_energy_eV_per_atom": -0.961, "structure_is_by_analogy": true}, {"formula": "Fr2Se2", "space_group": "Pbam", "share_of_atoms": 0.156, "formation_energy_eV_per_atom": -1.098, "structure_is_by_analogy": true}, {"formula": "Fr4CrSe4", "space_group": "P4_2/nmc", "share_of_atoms": 0.117, "formation_energy_eV_per_atom": -1.141, "structure_is_by_analogy": true}], "energy_above_that_mixture_meV_per_atom": 26}, "structure": {"cell": {"a": 6.415, "b": 11.117, "c": 8.763, "beta": 104.17}, "sites": [["Fr", "4g", 0, 0.1666, 0], ["Cr", "2c", 0, 0, 0.5], ["Cr", "4h", 0, 0.3321, 0.5], ["Se", "4i", 0.2831, 0, 0.3374], ["Se", "8j", 0.2229, 0.1647, 0.6628]], "relaxed_in": "r²SCAN+rVV10", "before_relaxation": {"source": "a guess, made by putting other elements into another crystal's structure, with its cell estimated from like compounds, by learned potentials and a fit to DFT's volumes", "space_group": "C2/m", "cell": {"a": 6.49, "b": 11.241, "c": 8.738, "beta": 104.31}, "sites": [["Fr", "4g", 0, 0.166, 0], ["Cr", "2c", 0, 0, 0.5], ["Cr", "4h", 0, 0.3318, 0.5], ["Se", "4i", 0.2822, 0, 0.3365], ["Se", "8j", 0.223, 0.1652, 0.6643]]}}, "notes_on_the_results": {"notes": ["Through its 6 Se, each Cr shares edges with 6 Cr. That count leaves out Fr.", "The formation energy is relative to bcc Fr (a calculated form, as the solid has never been made), antiferromagnetic bcc Cr and trigonal Se.", "The relaxed crystal is itself among the listed phases, one built by analogy with a form of Na₂Cr₃Se₆.", "The magnetic order is undecided, since the lowest states are too close to rank with confidence."]}, "run_times": {"relaxation_and_ground_state": ["r²SCAN+rVV10 single point (11 atoms, 30 k-points, spin-polarised): 2.0 min on 4 vCPUs (Intel Xeon).", "r²SCAN+rVV10 single point, 19 runs: from 23 s (11 atoms, 144 k-points, light settings) to 4.4 min (22 atoms, 160 k-points, spin-polarised) on 16 vCPUs, summing to 29 min.", "r²SCAN+rVV10 relaxation (11 atoms, 120 k-points, spin-polarised, 5 steps): 2.5 min on 16 vCPUs (Intel Xeon).", "r²SCAN+rVV10 single point with band energies, 2 runs (11 atoms, 320 k-points, spin-polarised): 2.2 min (bands at 217 k-points) and 2.4 min (bands at 35 k-points) on 16 vCPUs (Intel Xeon).", "r²SCAN+rVV10 single point with density of states (11 atoms, 75 k-points, 600-point k-mesh for the density of states, spin-polarised): 77 s on 16 vCPUs (Intel Xeon).", "r²SCAN+rVV10+SOC single point with density of states (11 atoms, 75 k-points, 600-point k-mesh for the density of states): 11 min on 16 vCPUs (Intel Xeon).", "Together these used 13 vCPU-hours."]}}